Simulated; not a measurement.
{"film": "amorphous In–Ga oxide (In:Ga = 2:1)", "defect": "an added H₂ molecule", "series": "H₂ molecules in amorphous In–Ga oxide (In:Ga = 2:1), from site to site", "method": "Plane-wave PAW DFT in our DFT code, at the one k-point (¼, ¼, ¼) and at the film's own fixed lattice. r²SCAN found the structures, with the middle of a smooth cutoff at 330 eV in the searches and then at 540 eV. HSE06, DD-PBE0 and HISS are single points at those structures, at 510 eV. DD-PBE0 has 1/ε∞ = 0.259 of exact exchange, by the film's calculated ε∞, and HISS is a double range-separated hybrid. An even number of electrons was relaxed without spin, and then tested for a lower magnetic state in r²SCAN, but in the hybrids only at saddles with a narrow gap. \"HSE06, relaxed\" is no single point, but has each structure converged again in HSE06. At each charge DFT relaxed starting structures about the site, and for a full shell that stayed there a learned potential proposed more. The lowest form at the site was taken, which needn't be the lowest in the cell. Where hops were searched, it then settled, step by step, into any lower minimum that it reaches with its electrons kept, either over less than 0.2 eV or, if that minimum is no hop away, by a way no higher than its lowest hop. Values are for the settled form unless they say otherwise. Only intact H₂ was searched, and a split pair may lie lower. Its turning is treated as a harmonic vibration, which is crude in a wide void. A hop moves an O or H by over 1.5 Å to another site, or changes what an H is bonded to. It keeps any trapped electrons at every minimum and saddle on its way, and in r²SCAN has a barrier back of at least 0.15 eV. Its barrier is r²SCAN's highest saddle over the start, with no zero-point energy or correction for images. Where it has several, those within 0.1 eV of that one were tested too, and some lower ones, as where its prefactor is large. Its rate adds the waiting time over any of them that lengthens the wait by a quarter or more in some method. An untested one may still be the slowest. A rate is along that one way, and counts no time in any minimum but the start. A hop's end may fall further. A single hop may be undone, so these aren't the activation energies of diffusion. Climbing-image nudged elastic bands (NEBs) ran towards the likeliest neighbouring minima. A saddle was sought at each hump, and any that converged was relaxed down both sides, until saddles, or NEBs with no hump, joined the two ends, or a few rounds had run. The lowest hops found are given, with each sort of end in turn. Rates are from harmonic transition-state theory with quantum modes and no thermal expansion, times Skodje and Truhlar's tunnelling factor for a parabolic barrier. A prefactor is one saddle's rate divided by exp(−barrier/kT), so it includes the zero-point energy, which the barrier leaves out. Every method's rate has r²SCAN's prefactor, in which any other mode within 15 cm⁻¹ of zero counts as 15. The modes are the whole cell's, at the lower cutoff. Structures and charges are r²SCAN's. In, Ga and Zn count as bonded to O within 2.65, 2.35 and 2.5 Å, and to H within 2.45, 2.2 and 2.25. A bond to O is broken or made if it passes that by 0.15 Å on both sides. Coordinates are in Å from the O, the vacant site, the H or the middle of two H.", "film's_making": "The film is modelled by 8 cubic, periodic and stoichiometric cells of 180 atoms, with no surface and no hydrogen of their own. A learned potential cooled each from a melt, at 10 K/ps from 1,900 to 700 K, at no pressure. r²SCAN relaxed the cells to zero pressure, though a cube keeps a shear stress of about 1 GPa, and aged them: it put a vacancy (neutral, and +2) or a proton at each O, or a hydride beside each metal atom, relaxed, undid that and relaxed again, and kept any form that was over 0.04 eV lower with no O–O or metal–metal bond. A wider search can still find lower ones. A sputtered or ALD film isn't made so, and its structure may differ.", "known_errors": "At 34 sites r²SCAN's search was repeated with twice the effort and another seed. Of their 50 lowest barriers, 37 stayed within 0.05 eV. The rest moved by a median of 24%, and three several-fold, mostly as the defect began in another form. At the full cutoff and with opposite finite differences, 12 hops' r²SCAN prefactors moved by 0.08 of a decade (root mean square; 20%), but the harmonic approximation itself wasn't tested. Converged again in cells eight times as large, in r²SCAN at the lower cutoff, 61 barriers moved by 0.10 eV (root mean square; 12% of their mean), and most where the defect rearranges the film widely. Nine more had saddles whose filled level lay over r²SCAN's conduction edge or within 0.3 eV of it, and at least four of those ionised. Even with their electrons kept at the defect, the nine fell by 25% on average (17% in HSE06 at those structures), and two by over 75%. At the same structures, 31 r²SCAN barriers differed in VASP by 0.05 eV (root mean square; 6%). Against the RPA at the same structures, 36 barriers of defects with H were on average 12% lower in r²SCAN, and 7 to 8% in HSE06 and DD-PBE0, while HISS's scattered by 12%. For 24 of bare vacancies, the root mean square difference was 5% in HSE06 and DD-PBE0, 10% in r²SCAN and 14% in HISS.", "lab_check": "We found no measured barrier or rate that is known to be this defect's, so these values are unchecked. Models of films' anneals and transistors' drift that were built on like calculations have missed their tests against measurements.", "cell": {"atoms": "In48 Ga24 O108", "side_Å": 13.19, "film's_density_g/cm³": 6.44}, "site": "cell 3, site 142, an O that was chosen beside its cell's widest void", "charges": [{"charge": "0", "start": {"hydrogen_is": "H₂", "hydrogen": [{"nearest_O_Å": 2.597, "other_H_Å": 0.749, "Bader_charge_e": -0.06}, {"nearest_O_Å": 2.145, "other_H_Å": 0.749, "Bader_charge_e": 0.04}]}, "search": "33 relaxations at neighbouring places, 33 NEBs and 37 saddles", "hops": [{"hop": "from H₂ to one H on metal and a hydroxyl", "saddles_on_the_way": 1, "H_moves_Å": [1.85, 0.92], "film's_change": {"furthest_move": "In by 0.94 Å", "move_over_0.5_Å": "1 In, 1 Ga and 1 O", "bonds_broken": "2 In–O and 1 Ga–O", "bonds_made": "1 In–O and 1 Ga–O"}, "saddle": {"its_unstable_mode_moves_most": "H", "hydrogen": [{"nearest_O_Å": 1.295, "next_O_Å": 2.72, "between_those_O_Å": 3.0, "nearest_O's_metals": "Ga at 1.81 Å (4 O), In at 2.09 Å (5 O)", "other_H_Å": 0.933, "Bader_charge_e": 0.39}, {"nearest_O_Å": 2.213, "its_metals": "Ga at 1.84 Å (5 O)", "other_H_Å": 0.933, "Bader_charge_e": -0.39}], "atoms_within_3.5_Å_of_the_moving_H_xyz": "H 0.00 0.00 0.00; H 0.91 -0.16 0.09; O -1.24 0.33 0.17; Ga -1.05 0.32 1.96; Ga 1.83 -1.20 1.30; O -0.02 -1.17 2.46; In -2.76 -0.81 -0.70; O 2.12 1.21 -1.72; O 0.09 3.01 0.33; O 1.26 -2.79 0.42; O -1.48 -2.37 -1.43; O -0.63 0.53 -3.15; O 2.27 0.25 2.43; In 2.05 2.66 -0.22; O 3.31 -1.04 0.04", "imaginary_wavenumber_cm⁻¹": 680}, "end": {"hydrogen_is": "one H on metal and a hydroxyl", "hydrogen": [{"nearest_O_Å": 0.968, "next_O_Å": 2.43, "between_those_O_Å": 3.03, "nearest_O's_metals": "Ga at 1.89 Å (4 O), In at 2.25 Å (5 O)", "other_H_Å": 1.964, "Bader_charge_e": 0.6}, {"nearest_O_Å": 2.442, "its_metals": "Ga at 1.59 Å (4 O)", "other_H_Å": 1.964, "Bader_charge_e": -0.46}]}, "end_over_the_start_eV": {"r²SCAN": 0.03, "HSE06": -0.16, "DD-PBE0": -0.17, "HISS": -0.26, "HSE06, relaxed": -0.18}, "barrier_eV": {"r²SCAN": 0.5, "HSE06": 0.47, "DD-PBE0": 0.48, "HISS": 0.59, "HSE06, relaxed": 0.47}, "barrier's_range_across_methods": {"eV": 0.12, "percent_of_their_mean": 24}, "zero-point_change_eV": -0.03, "rates": {"100 °C": {"prefactor_THz": 6.1, "log10_of_the_rate_per_second": {"r²SCAN": 6.0, "HSE06": 6.5, "DD-PBE0": 6.3, "HISS": 4.9, "HSE06, relaxed": 6.5}, "range_in_decades": 1.6, "H's_rate_over_D's": 2.2}, "250 °C": {"prefactor_THz": 3.3, "log10_of_the_rate_per_second": {"r²SCAN": 7.7, "HSE06": 8.0, "DD-PBE0": 7.9, "HISS": 6.9, "HSE06, relaxed": 8.0}, "range_in_decades": 1.2, "H's_rate_over_D's": 2.1}, "400 °C": {"prefactor_THz": 2.2, "log10_of_the_rate_per_second": {"r²SCAN": 8.6, "HSE06": 8.9, "DD-PBE0": 8.7, "HISS": 8.0, "HSE06, relaxed": 8.9}, "range_in_decades": 0.9, "H's_rate_over_D's": 1.9}}}, {"hop": "from H₂ to one H on metal and a hydroxyl", "saddles_on_the_way": 4, "H_moves_Å": [1.48, 1.88], "film's_change": {"furthest_move": "In by 0.88 Å", "move_over_0.5_Å": "1 In and 1 O", "bonds_broken": "1 In–O and 1 Ga–O", "bonds_made": "1 In–O and 1 Ga–O"}, "saddle": {"its_unstable_mode_moves_most": "H", "hydrogen": [{"nearest_O_Å": 2.233, "its_metals": "Ga at 1.85 Å (5 O)", "other_H_Å": 1.038, "Bader_charge_e": -0.45}, {"nearest_O_Å": 1.202, "next_O_Å": 2.51, "between_those_O_Å": 2.9, "nearest_O's_metals": "Ga at 1.87 Å (4 O), In at 2.22 Å (6 O), In at 2.25 Å (6 O)", "other_H_Å": 1.038, "Bader_charge_e": 0.45}], "atoms_within_3.5_Å_of_the_moving_H_xyz": "H 0.00 0.00 0.00; H -0.49 -0.43 0.81; O 0.60 0.65 -0.82; O 1.97 -1.35 0.78; Ga 0.45 -1.48 2.00; In 0.70 2.46 0.46; Ga -0.38 1.20 -2.31; In 2.76 0.02 -0.73; O 0.06 -2.15 -2.19; O 2.55 1.61 0.84; O -1.23 2.69 1.11; O -1.90 0.30 -2.56; O 0.94 -0.05 3.15; O -0.06 -3.10 1.15; In 1.28 -3.02 -0.57; O -0.73 2.92 -1.55; O -3.27 0.47 1.10", "imaginary_wavenumber_cm⁻¹": 810}, "end": {"hydrogen_is": "one H on metal and a hydroxyl", "hydrogen": [{"nearest_O_Å": 2.443, "its_metals": "Ga at 1.64 Å (4 O)", "other_H_Å": 3.345, "Bader_charge_e": -0.45}, {"nearest_O_Å": 0.988, "next_O_Å": 1.82, "between_those_O_Å": 2.78, "nearest_O's_metals": "In at 2.24 Å (5 O), In at 2.37 Å (6 O), In at 2.38 Å (6 O)", "other_H_Å": 3.345, "Bader_charge_e": 0.6}]}, "end_over_the_start_eV": {"r²SCAN": 0.21, "HSE06": 0.15, "DD-PBE0": 0.15, "HISS": 0.24, "HSE06, relaxed": 0.15}, "barrier_eV": {"r²SCAN": 0.59, "HSE06": 0.63, "DD-PBE0": 0.64, "HISS": 0.79, "HSE06, relaxed": 0.63}, "barrier's_range_across_methods": {"eV": 0.2, "percent_of_their_mean": 31}, "zero-point_change_eV": -0.06, "other_saddles_that_slow_it": [{"over_r²SCAN's_highest_eV": {"r²SCAN": 0.0, "HSE06": -0.06, "DD-PBE0": -0.06, "HISS": -0.07}, "imaginary_wavenumber_cm⁻¹": 502, "zero-point_change_eV": -0.03, "prefactor_THz": {"100 °C": 2.2, "250 °C": 1.2, "400 °C": 0.8}}, {"over_r²SCAN's_highest_eV": {"r²SCAN": -0.03, "HSE06": -0.1, "DD-PBE0": -0.11, "HISS": -0.18}, "imaginary_wavenumber_cm⁻¹": 31, "zero-point_change_eV": 0.06, "prefactor_THz": {"100 °C": 0.51, "250 °C": 0.67, "400 °C": 0.74}}, {"over_r²SCAN's_highest_eV": {"r²SCAN": -0.06, "HSE06": -0.13, "DD-PBE0": -0.14, "HISS": -0.18}, "imaginary_wavenumber_cm⁻¹": 93, "zero-point_change_eV": 0.03, "prefactor_THz": {"100 °C": 0.64, "250 °C": 0.7, "400 °C": 0.7}}], "rates": {"100 °C": {"prefactor_THz": 49.0, "log10_of_the_rate_per_second": {"r²SCAN": 3.8, "HSE06": 4.2, "DD-PBE0": 4.1, "HISS": 2.3, "HSE06, relaxed": 4.2}, "range_in_decades": 1.9, "H's_rate_over_D's": 1.1}, "250 °C": {"prefactor_THz": 22.0, "log10_of_the_rate_per_second": {"r²SCAN": 6.0, "HSE06": 6.3, "DD-PBE0": 6.2, "HISS": 4.9, "HSE06, relaxed": 6.2}, "range_in_decades": 1.4, "H's_rate_over_D's": 1.3}, "400 °C": {"prefactor_THz": 13.0, "log10_of_the_rate_per_second": {"r²SCAN": 7.2, "HSE06": 7.4, "DD-PBE0": 7.3, "HISS": 6.3, "HSE06, relaxed": 7.3}, "range_in_decades": 1.1, "H's_rate_over_D's": 1.4}}, "notes": ["Its rates, and H's over D's (in r²SCAN), count the other saddles given too, while the barrier and the prefactor beside them are those of r²SCAN's highest alone. A height over it is from single points at both saddles, as the search left them, with spin tested only at a narrow gap. Relaxed HSE06 takes HSE06's."]}, {"hop": "H₂ moves to another place", "saddles_on_the_way": 1, "H_moves_Å": [4.18, 3.02], "film's_change": {"furthest_move": "O by 0.68 Å", "move_over_0.5_Å": "3 O", "bonds_broken": "1 In–O", "bonds_made": "1 In–O and 1 Ga–O"}, "saddle": {"its_unstable_mode_moves_most": "H", "hydrogen": [{"nearest_O_Å": 1.886, "its_metals": "In at 2.29 Å (5 O)", "other_H_Å": 0.751, "Bader_charge_e": -0.05}, {"nearest_O_Å": 1.796, "its_metals": "Ga at 2.13 Å (4 O)", "other_H_Å": 0.751, "Bader_charge_e": 0.01}], "atoms_within_3.5_Å_of_the_moving_H_xyz": "H 0.00 0.00 0.00; H -0.27 -0.46 -0.54; O 0.17 1.58 0.85; Ga -1.05 1.79 -0.51; In 2.16 0.60 1.00; O -0.63 -2.26 -0.95; O -2.54 0.71 -0.61; O 2.28 -1.49 0.07; In 1.24 -1.61 -1.82; In 0.70 -2.52 1.15; O -0.15 2.14 -2.07; O 2.51 1.30 -0.99; O 1.42 -0.82 2.53; In -2.58 -1.41 -0.92; O -0.87 -2.05 2.47", "imaginary_wavenumber_cm⁻¹": 315}, "end": {"hydrogen_is": "H₂", "hydrogen": [{"nearest_O_Å": 2.011, "its_metals": "Ga at 2.17 Å (4 O), In at 2.26 Å (5 O)", "other_H_Å": 0.756, "Bader_charge_e": 0.08}, {"nearest_O_Å": 2.185, "its_metals": "In at 2.19 Å (5 O), Ga at 2.20 Å (4 O)", "other_H_Å": 0.756, "Bader_charge_e": -0.09}]}, "end_over_the_start_eV": {"r²SCAN": 0.72, "HSE06": 0.65, "DD-PBE0": 0.65, "HISS": 0.66, "HSE06, relaxed": 0.66}, "barrier_eV": {"r²SCAN": 1.02, "HSE06": 0.94, "DD-PBE0": 0.94, "HISS": 0.96, "HSE06, relaxed": 0.94}, "barrier's_range_across_methods": {"eV": 0.08, "percent_of_their_mean": 9}, "zero-point_change_eV": 0.05, "rates": {"100 °C": {"prefactor_THz": 0.58, "log10_of_the_rate_per_second": {"r²SCAN": -2.1, "HSE06": -0.9, "DD-PBE0": -1.0, "HISS": -1.2, "HSE06, relaxed": -1.0}, "range_in_decades": 1.1, "H's_rate_over_D's": 1.1}, "250 °C": {"prefactor_THz": 0.73, "log10_of_the_rate_per_second": {"r²SCAN": 2.0, "HSE06": 2.8, "DD-PBE0": 2.8, "HISS": 2.6, "HSE06, relaxed": 2.8}, "range_in_decades": 0.8, "H's_rate_over_D's": 1.2}, "400 °C": {"prefactor_THz": 0.81, "log10_of_the_rate_per_second": {"r²SCAN": 4.2, "HSE06": 4.9, "DD-PBE0": 4.8, "HISS": 4.7, "HSE06, relaxed": 4.8}, "range_in_decades": 0.6, "H's_rate_over_D's": 1.3}}}]}], "note_on_the_runs": "A run of rough relaxations has up to four, with the time of all and the steps of the longest.", "run_times": ["rough r²SCAN relaxations of a search, in our DFT code, 9 runs (182 atoms): 266 to 1,373 s each on 4 vCPUs (AMD EPYC, Intel Xeon).", "rough r²SCAN bands, with their saddles and descents, in our DFT code, 20 runs (182 atoms): 359 to 11,311 s each on 8 vCPUs (AMD EPYC, Intel Xeon).", "rough r²SCAN bands, with their saddles and descents, in our DFT code, 13 runs (182 atoms): 589 to 5,116 s each on 4 vCPUs (AMD EPYC).", "r²SCAN saddle search and single point, in our DFT code, 3 runs (182 atoms): 619 to 752 s each on 8 vCPUs (Intel Xeon).", "single points in HSE06, DD-PBE0, HISS, with the search for lower states, in our DFT code, 6 runs (182 atoms): 43 to 62 s each on one H100.", "HSE06 saddle search and single point, in our DFT code, 3 runs (182 atoms): 34 to 42 s each on one H100.", "r²SCAN relaxation and single point, in our DFT code, 3 runs (182 atoms): 294 to 469 s each on 8 vCPUs (Intel Xeon).", "HSE06 relaxation and single point, in our DFT code, 3 runs (182 atoms): 25 to 39 s each on one H100.", "the whole cell's rough r²SCAN force constants, by finite differences, in our DFT code, 7 runs (182 atoms): 223 to 289 s each on one H100.", "single points in r²SCAN, HSE06, DD-PBE0, HISS, with the search for lower states, in our DFT code, 4 runs (182 atoms): 63 to 65 s each on one H100."]}